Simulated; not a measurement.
{"formula": "HfNb3S6", "space_group": "P6_322", "property": "magnetic ground state among collinear orders", "method": {"name": "r²SCAN", "program": "dft", "known_error": "On metals with no moment on V to Ni or in an f shell in our tests, it told rightly whether a magnet has a net moment or is an antiferromagnet in 4 of 7, gave moments to 7 of 18 that have no magnetic order, and made weak magnets' moments several times too large. Its competing phases and elements may have used any of our builds. Put on one zero, their energies agreed within 0.13 meV per atom in nine of ten, but about one magnetic run in fifty ended in another state."}, "notes": ["The moments are spins alone, and a site's is that within a sphere whose radius is about 0.4 of its atom's shortest bond.", "A label such as Nb1 counts that element's sites, in the structure's order.", "The values with spin–orbit coupling rest on a further run, with no atom moved and the spins started along c. All the others leave it out.", "The polarisation is averaged over about 0.1 eV.", "r²SCAN can give a metal moments that are too large, or that the real one lacks, and can choose the wrong order."], "caution": "Some of these results are doubtful; see the notes after them.", "values": {"magnetic_order": "ferromagnetic", "kind_of_order_is_decided_in_this_method": true, "net_moment_μB_per_formula_unit": 0.91, "magnetisation_T": 0.056, "site_moments_μB": {"Hf": 0.27, "Nb1": 0.12, "Nb2": 0.04}, "spin_polarisation_at_fermi_level_percent": 71, "with_spin_orbit": {"sizes_of_spin_moments_μB": {"Hf": 0.27}, "net_spin_moment_μB_per_formula_unit": 0.91}, "without_it_on_the_same_k_points": {"sizes_of_spin_moments_μB": {"Hf": 0.27}, "net_spin_moment_μB_per_formula_unit": 0.92}, "list_of_orders": [{"order": "parallel spins", "energy_meV_per_magnetic_atom": 0}, {"order": "spins opposed in none of the Hf–Hf pairs at 5.80 Å and half at 7.27 Å", "energy_meV_per_magnetic_atom": 7.2}, {"order": "spins opposed in 2/3 of the Hf–Hf pairs at 5.80 Å and 2/3 at 7.27 Å", "energy_meV_per_magnetic_atom": 11.6}, {"order": "spins opposed in 2/3 of the Hf–Hf pairs at 5.80 Å and 1/3 at 7.27 Å", "energy_meV_per_magnetic_atom": 14.1}]}, "structure": {"cell": {"a": 5.801, "c": 12.9}, "sites": [["Hf", "2c", "1/3", "2/3", 0.25], ["Nb", "2a", 0, 0, 0], ["Nb", "4f", "1/3", "2/3", 0.5017], ["S", "12i", 0.0003, 0.3324, 0.877]], "relaxed_in": "r²SCAN", "starting_structure": "a guess, made by putting other elements into another crystal's structure, and relaxing or resizing it with learned potentials"}, "ground_state": {"method": "r²SCAN", "program": "dft", "energy_above_hull_meV_per_atom": 23}, "notes_on_the_results": {"notes": ["By their coarse meshes of k-points, the list's energies can be several meV off.", "This is the lowest state found from 14 collinear starts. The list's distances and energies, per Hf, are from rougher runs with fewer k-points, on one structure close to the final one. With the two compared states relaxed and with the full k-points, the best other state lies 6.6 meV per Hf higher. Most of the moment lies outside the spheres of the atoms that count as magnetic, so these energies aren't couplings between those atoms' spins. The list leaves out further states, from +15.4 up.", "It isn't a half-metal: the minority spin has a gap of 0.34 eV, but the Fermi level lies 0.16 eV above it."]}}